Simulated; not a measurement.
{"formula": "BaAl4As2O12", "space_group": "I4/m", "property": "Bader charges", "method": {"name": "r²SCAN, with Bader's analysis of the density", "program": "our DFT code", "known_error": "In our tests on over 100 crystals, our DFT code's and VASP's mean charges of an element differed by 0.01 e in the median, and by about 0.3 e at most, in perchlorates, where our DFT code's match a calculation with all the electrons."}, "notes": ["A Bader charge is not an oxidation state: in a salt it's usually smaller, and in an alloy it also counts how the atoms share the space.", "Our own script averages the atoms' charges, and gives any maximum of the density on a bond between two like atoms of a non-metal or metalloid to those atoms.", "The remaining notes are on the crystal's structure and ground state.", "The gap in r²SCAN is typically 20 to 30% too narrow, by our tests."], "values": {"mean_charges_e": {"Ba": 1.68, "Al": 2.59, "As": 2.9, "O": -1.49}, "mean_basin_volumes_Å3": {"Ba": 23.7, "Al": 3.2, "As": 5.8, "O": 12.4}}, "structure": {"cell": {"a": 9.646, "c": 8.463}, "sites": [["Ba", "4e", 0, 0, 0.2157], ["Al", "16i", 0.1499, 0.337, 0.1653], ["As", "8h", 0.1672, 0.6505, 0], ["O", "8h", 0.1565, 0.1989, 0], ["O", "8h", 0.1613, 0.4641, 0], ["O", "16i", 0.0429, 0.6681, 0.1625], ["O", "16i", 0.153, 0.2049, 0.3387]], "relaxed_in": "r²SCAN", "starting_structure": "a guess, made by putting other elements into another crystal's structure, and relaxing or resizing it with learned potentials"}, "ground_state": {"method": "r²SCAN", "program": "our DFT code", "energy_above_hull_meV_per_atom": 0, "magnetic_order": "none"}, "run_times": {"this_property": ["Our DFT code, r²SCAN single point with Bader charges (38 atoms, 96 k-points): 17 s on 16 vCPUs (AMD EPYC)."]}}